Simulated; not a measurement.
{"formula": "Ag2PdF6", "space_group": "P-31m", "property": "effective masses", "method": {"name": "r²SCAN without spin–orbit coupling or phonons, as the bare bands' conductivity masses, averaged over each edge's carriers at 300 K", "program": "The DFT code and BoltzTraP2 26.3.1"}, "notes": ["A carrier's mass is the harmonic mean over directions.", "The distance to the next band is the least at one k-point, among the states within 0.1 eV of the edge.", "Coordinates of k are in the reciprocal axes of the conventional cell.", "The remaining notes are on the crystal's structure and ground state.", "r²SCAN puts Cu's and Ag's filled d levels too high, so such a compound's gap is typically 1 to 2 eV too narrow, and can close."], "caution": "Some of these results are doubtful; see the notes after them.", "values": {"electron_mass_mₑ": 1.7, "electron_masses_by_direction_mₑ": {"in the ab plane": 2.1, "along c": 1.2}, "electron_density_of_states_mass_mₑ": 5.6, "effective_density_of_conduction_states_at_300_K_per_cm3": 3.4e+20, "conduction_bottom_at": "near k = (0.39, 0.22, 0.49)", "distance_to_the_next_conduction_band_eV": 0.0, "hole_mass_mₑ": 4.5, "hole_masses_by_direction_mₑ": {"in the ab plane": 5.6, "along c": 3.2}, "hole_density_of_states_mass_mₑ": 14, "effective_density_of_valence_states_at_300_K_per_cm3": 1.4e+21, "valence_top_at": "near k = (0.13, −0.06, 0.24)", "distance_to_the_next_valence_band_eV": 0.0}, "structure": {"cell": {"a": 5.489, "c": 4.889}, "sites": [["Ag", "2c", "1/3", "2/3", 0], ["Pd", "1b", 0, 0, 0.5], ["F", "6k", 0.2909, 0, 0.2701]], "relaxed_in": "r²SCAN", "starting_structure": "a guess, made by putting other elements into another crystal's structure, and relaxing or resizing it with learned potentials"}, "ground_state": {"method": "r²SCAN", "program": "dft", "energy_above_hull_meV_per_atom": 0, "magnetic_order": "none"}, "notes_on_the_results": {"notes": ["HSE06 puts the conduction bottom at L, so the electrons' masses may differ from these.", "HSE06 puts the valence top near k = (0.33, 0.33, 0.16), so the holes' masses may differ from these.", "The gap of these bands, 1.25 eV, is well under HSE06's with spin–orbit coupling, 2.25, so their edges may be other states than the real ones, or have other shapes.", "The remaining notes are on the crystal's structure and ground state.", "The crystal's relaxation began in space group P-3 with 9 atoms in the primitive cell, and ended within 0.03 Å of the higher symmetry of space group P-31m."], "on_the_method": {"known_error": "We have no test on bands as narrow as its holes', whose masses depend strongly on the functional, and whose real carriers often hop as small polarons."}}, "run_times": {"this_property": ["r²SCAN single point with band energies, 2 runs (9 atoms, 81 k-points): 5 s (bands at 2 k-points) and 12 s (bands at 88 k-points) on 4 vCPUs (AMD EPYC).", "r²SCAN single point with band energies, 4 runs (9 atoms, 81 k-points): from 6 s to 11 s (both of those: bands at 320 k-points) on 16 vCPUs (AMD EPYC), summing to 36 s.", "BoltzTraP2, band interpolation and Boltzmann transport (9 atoms, 6 bands, 593 irreducible k-points): 10 s on 4 vCPUs (Intel Xeon).", "Together these used 11 vCPU-minutes."]}}